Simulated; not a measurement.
{"series": "Thermal ALD from Cu(P(CH3)3)Cp and Al(CH3)2Cl and then H2", "what_changes": "the film or its face", "about": "These values are gathered from the members' own records, and the series may have further members that aren't given here. A pair of members is compared in the methods that have both. The methods disagree on it if two put it in opposite orders, each by more than any stated margin, and it's otherwise too close to tell if one is within that margin. Signs are counted likewise. A percentage is null where the mean size is within the margin. Agreement between methods doesn't show that they're right.", "quantities": [{"quantity": "the lowest temperature at which the film grows, limited or not, in K", "methods_and_checks": ["Our own mean-field simulations of thermal ALD on one face of the film, every 25 °C from 50 to 650 °C, with rate constants from plane-wave DFT: rev-vdW-DF2's structures and vibrations, and each functional's single points. Doses are 10 Pa of the precursor for 2 s and 100 Pa of each co-reactant for 10 s. optB88-vdW is close kin to rev-vdW-DF2, and RPBE has no dispersion, which can give a molecule a false barrier to landing. The model has only the film's own surface and buries free carbon only where a quantity says so, so it can miss the decomposition that ends a real window. It assumes that by-products never return, so that an uphill cycle can run, that a dose of Si or B limits itself, and that just one layer of a compound film can react in a cycle, and mixes freely. It also assumes that H and a co-reactant's own species don't crowd the precursor's, though in DFT's layers they do. Many windows rest on that, so a note gives rev-vdW-DF2's value with shared crowding where it differs. Each cycle has its own list of steps, whose choice can change a carbon-bearing precursor's growth hundreds of times, and decide whether there is any. A full layer can jam, since a step's products need their whole size in it, which can give a false lack of growth. Growth can be very sensitive to those sizes: making one residue 7% smaller cut one cycle's a hundredfold, and giving fragments that differ only in H their own sizes, in place of one, moved some onsets by over 200 K, in several functionals alike. Growth counts as the film's where it's near its composition, the precursor doesn't go on depositing with its residues, and no one foreign solid stays favoured, with over one atom a nm² of its foreign elements on the face, through all the doses (in unlimited growth, the precursor's) of the last cycle, or of most of the last ones where they swing. One usually is after some dose, so a real film may be impure. Growth doesn't count as self-limited where a longer dose of the precursor, or of a co-reactant with Al or Zn, was found to raise the deposit steeply, to several layers. All four functionals put every checked deposition from a halide, a carbonyl or RuO4 too far uphill, by about half of its enthalpy's mean size, so a lack of growth, or etching, may be false even where they agree. This model missed our pass mark against published processes (70% of each outcome right, and temperatures within 50 K, better than guessing their median and 75% in order). So did an earlier version, whose cases guided its changes. It ran at its own doses, on flat faces, and is fitted to no case, but wasn't built blind to any. Growth counted, self-limited or not, at any temperature that the paper tried, unless one foreign solid stayed favoured. The figures are rev-vdW-DF2's. Its new cases are too few for a pass. Of 6 processes that grew the metal, it grew it in 3, but all of those are just old cases with one more dose. In 6 that grew an oxide or a nitride, it grew no metal, but nothing else either. For 7 precursors, its temperatures of decomposition were a mean 219 K from the published ones (42% of the absolute temperature; +162 K with its sign), or 120 K (23%; +40 K) if their carbon can become graphite, against 85 K for guessing their median. Many of the published ones are only upper bounds, and one is disputed. On the old cases, which are no test of the changes, it grew the metal in 19 of the 24 that did (RPBE in 4, and rev-vdW-DF2 in 2 if every adsorbate crowds every other), and wrongly in 3 of the 11 that didn't. It was off by 78 K (16%; +58 K) in 18 lowest reported temperatures of growth, against 47 K for guessing, and by 267 K (50%; +255 K) in 8 of decomposition, or 126 K (24%; +37 K) with graphite, against 86 K. Temperatures outside 50 to 650 °C count as those ends, and without graphite 9 of the 15 precursors didn't decompose below 650 °C. Most of the processes that grew the metal burn the ligands of Ru, Rh or Ir, and none confirms the model's growth from a chloride, or of a silicide or an aluminide. The model also missed our pass mark on published processes for Co, Cu, Ni, Pt, W and four nitrides, with no silicide or aluminide among them. They were listed beforehand, but the model was then changed after runs on closely related cycles, and a few weren't calculated. In rev-vdW-DF2 it grew the metal in 13 of 15 that did (7 if every adsorbate crowds every other, and 4 in RPBE), though two of those were only a Cu precursor's own decomposition. The count stayed at 13 until more of nitrogen's steps were added, which made it 14, but that came after these results had been seen, so the gain is no test. It grew the metal in just 2 of 12 more that had been set aside as poorer tests. It grew a conducting nitride in 2 of 10 that did, and only from 450 °C. Of 28 that gave an oxide, another nitride or nothing, it wrongly grew the conductor in 11 (4 with that crowding), and nothing in 14. With O₂ or O₃ as the only co-reactant, all 12 processes of Co, Cu, Ni and W really gave oxides, but it gave the metal in 7. It was off by a mean 122 K (23% of the absolute temperature; +89 K with its sign) in 11 lowest reported temperatures of growth, most of all on the nitrides, against 79 K for guessing their median. In 11 temperatures of decomposition, many only bounds and none on Cu or Ni, it was off by 264 K (51%; +264 K), or 135 K (26%; +84 K) with graphite, against 66 K. Those figures count as 650 °C the 2 that didn't grow below that, and the 7 that didn't decompose (1 with graphite)."], "members": [{"member": "η₂-CuAl(001)", "note": "None up to 923 K in r²SCAN+rVV10 and optB88-vdW. With shared crowding, none. The cycles already deposit from 598 K in r²SCAN+rVV10 (solid C) and 623 K in RPBE (solid C), and only the favouring of that solid keeps this from counting. How much of it would form wasn't calculated. As the precursor lands, a ligand already lets go of much of its hold on the metal, so its binding includes that, and its first barriers aren't those of the whole molecule. Whether a search finds such a form is partly chance, and can make similar precursors' binding differ by over 2 eV. The precursor's carbon has no sink in the model's main runs, so any that stays shuts the face, and limits the growth by assumption. A lack of deposition by the precursor alone, or a window's upper end, is therefore no sign that it's stable. In the other limit, if its carbon can also become graphite with no barrier, which may be too easy, the precursor alone first goes on depositing at 475 °C in rev-vdW-DF2. Only bare C atoms and chains become graphite, so any other fragments can jam the face, and delay that by over 100 K. At 325 to 350 °C in RPBE the cycles don't settle, but swing, and their mean is given. Such swings need the model's uniform layer, and may not be real. In rev-vdW-DF2 at 300 to 400 °C a dose converts or removes nearly all of the main solid in the one layer within reach, so with a deeper reach it might go on. Near or below the simulated amounts of CH3* and Cl*, DFT's layers rebuild the face or react, so their saturation is unsure, and a real face may go on reacting.", "rev-vdW-DF2": 848.0, "RPBE": 698.0}, {"member": "θ-CuAl₂(001)", "note": "None up to 923 K in rev-vdW-DF2, r²SCAN+rVV10, optB88-vdW and RPBE. The cycles already deposit from 648 K in r²SCAN+rVV10 (solid C) and 548 K in RPBE (solid C), and only the favouring of that solid keeps this from counting. How much of it would form wasn't calculated. As the precursor lands, a ligand already lets go of much of its hold on the metal, so its binding includes that, and its first barriers aren't those of the whole molecule. Whether a search finds such a form is partly chance, and can make similar precursors' binding differ by over 2 eV. The precursor's carbon has no sink in the model's main runs, so any that stays shuts the face, and limits the growth by assumption. A lack of deposition by the precursor alone, or a window's upper end, is therefore no sign that it's stable. In the other limit, if its carbon can also become graphite with no barrier, which may be too easy, the precursor alone first goes on depositing at 325 °C in rev-vdW-DF2. Only bare C atoms and chains become graphite, so any other fragments can jam the face, and delay that by over 100 K. Growth counts as self-limited at 600 to 650 °C in optB88-vdW, but may not be saturated, since at up to 100 K less the deposit rises steeply with a longer dose. At 350 °C in rev-vdW-DF2; 400 °C in optB88-vdW the cycles don't settle, but swing, and their mean is given. Such swings need the model's uniform layer, and may not be real. In rev-vdW-DF2 at 350 to 400 °C a dose converts or removes nearly all of the main solid in the one layer within reach, so with a deeper reach it might go on. Near or below the simulated amounts of Cu* and CH3*, DFT's layers rebuild the face or react, so their saturation is unsure, and a real face may go on reacting."}, {"member": "θ-CuAl₂(101)", "note": "None up to 923 K in rev-vdW-DF2, r²SCAN+rVV10 and optB88-vdW. The cycles already deposit from 623 K in rev-vdW-DF2 (solid C) and 673 K in r²SCAN+rVV10 (solid C), and only the favouring of that solid keeps this from counting. How much of it would form wasn't calculated. As the precursor lands, a ligand already lets go of much of its hold on the metal, so its binding includes that, and its first barriers aren't those of the whole molecule. Whether a search finds such a form is partly chance, and can make similar precursors' binding differ by over 2 eV. The precursor's carbon has no sink in the model's main runs, so any that stays shuts the face, and limits the growth by assumption. A lack of deposition by the precursor alone, or a window's upper end, is therefore no sign that it's stable. In the other limit, if its carbon can also become graphite with no barrier, which may be too easy, the precursor alone first goes on depositing at 350 °C in rev-vdW-DF2. Only bare C atoms and chains become graphite, so any other fragments can jam the face, and delay that by over 100 K. Growth counts as self-limited at 400 to 650 °C in rev-vdW-DF2, though it's unlimited at a lower temperature. Only thresholds tell the two apart, so it may still rise in step with the dose. At 50 °C in rev-vdW-DF2; 375 °C in r²SCAN+rVV10; 350 °C in optB88-vdW; 125 and 275 °C in RPBE the cycles don't settle, but swing, and their mean is given. Such swings need the model's uniform layer, and may not be real. In rev-vdW-DF2 at 200 and 275 to 400 °C a dose converts or removes nearly all of the main solid in the one layer within reach, so with a deeper reach it might go on. Near or below the simulated amounts of Cu* and Cl*, DFT's layers rebuild the face or react, so their saturation is unsure, and a real face may go on reacting.", "RPBE": 673.0}]}, {"quantity": "the lowest temperature at which one dose of the precursor by itself leaves a C atom a nm² in broken ligands, in K", "methods_and_checks": ["Our own mean-field simulations of thermal ALD on one face of the film, every 25 °C from 50 to 650 °C, with rate constants from plane-wave DFT: rev-vdW-DF2's structures and vibrations, and each functional's single points. Doses are 10 Pa of the precursor for 2 s and 100 Pa of each co-reactant for 10 s. optB88-vdW is close kin to rev-vdW-DF2, and RPBE has no dispersion, which can give a molecule a false barrier to landing. The model has only the film's own surface and buries free carbon only where a quantity says so, so it can miss the decomposition that ends a real window. It assumes that by-products never return, so that an uphill cycle can run, that a dose of Si or B limits itself, and that just one layer of a compound film can react in a cycle, and mixes freely. It also assumes that H and a co-reactant's own species don't crowd the precursor's, though in DFT's layers they do. Many windows rest on that, so a note gives rev-vdW-DF2's value with shared crowding where it differs. Each cycle has its own list of steps, whose choice can change a carbon-bearing precursor's growth hundreds of times, and decide whether there is any. A full layer can jam, since a step's products need their whole size in it, which can give a false lack of growth. Growth can be very sensitive to those sizes: making one residue 7% smaller cut one cycle's a hundredfold, and giving fragments that differ only in H their own sizes, in place of one, moved some onsets by over 200 K, in several functionals alike. Growth counts as the film's where it's near its composition, the precursor doesn't go on depositing with its residues, and no one foreign solid stays favoured, with over one atom a nm² of its foreign elements on the face, through all the doses (in unlimited growth, the precursor's) of the last cycle, or of most of the last ones where they swing. One usually is after some dose, so a real film may be impure. Growth doesn't count as self-limited where a longer dose of the precursor, or of a co-reactant with Al or Zn, was found to raise the deposit steeply, to several layers. All four functionals put every checked deposition from a halide, a carbonyl or RuO4 too far uphill, by about half of its enthalpy's mean size, so a lack of growth, or etching, may be false even where they agree. This model missed our pass mark against published processes (70% of each outcome right, and temperatures within 50 K, better than guessing their median and 75% in order). So did an earlier version, whose cases guided its changes. It ran at its own doses, on flat faces, and is fitted to no case, but wasn't built blind to any. Growth counted, self-limited or not, at any temperature that the paper tried, unless one foreign solid stayed favoured. The figures are rev-vdW-DF2's. Its new cases are too few for a pass. Of 6 processes that grew the metal, it grew it in 3, but all of those are just old cases with one more dose. In 6 that grew an oxide or a nitride, it grew no metal, but nothing else either. For 7 precursors, its temperatures of decomposition were a mean 219 K from the published ones (42% of the absolute temperature; +162 K with its sign), or 120 K (23%; +40 K) if their carbon can become graphite, against 85 K for guessing their median. Many of the published ones are only upper bounds, and one is disputed. On the old cases, which are no test of the changes, it grew the metal in 19 of the 24 that did (RPBE in 4, and rev-vdW-DF2 in 2 if every adsorbate crowds every other), and wrongly in 3 of the 11 that didn't. It was off by 78 K (16%; +58 K) in 18 lowest reported temperatures of growth, against 47 K for guessing, and by 267 K (50%; +255 K) in 8 of decomposition, or 126 K (24%; +37 K) with graphite, against 86 K. Temperatures outside 50 to 650 °C count as those ends, and without graphite 9 of the 15 precursors didn't decompose below 650 °C. Most of the processes that grew the metal burn the ligands of Ru, Rh or Ir, and none confirms the model's growth from a chloride, or of a silicide or an aluminide. The model also missed our pass mark on published processes for Co, Cu, Ni, Pt, W and four nitrides, with no silicide or aluminide among them. They were listed beforehand, but the model was then changed after runs on closely related cycles, and a few weren't calculated. In rev-vdW-DF2 it grew the metal in 13 of 15 that did (7 if every adsorbate crowds every other, and 4 in RPBE), though two of those were only a Cu precursor's own decomposition. The count stayed at 13 until more of nitrogen's steps were added, which made it 14, but that came after these results had been seen, so the gain is no test. It grew the metal in just 2 of 12 more that had been set aside as poorer tests. It grew a conducting nitride in 2 of 10 that did, and only from 450 °C. Of 28 that gave an oxide, another nitride or nothing, it wrongly grew the conductor in 11 (4 with that crowding), and nothing in 14. With O₂ or O₃ as the only co-reactant, all 12 processes of Co, Cu, Ni and W really gave oxides, but it gave the metal in 7. It was off by a mean 122 K (23% of the absolute temperature; +89 K with its sign) in 11 lowest reported temperatures of growth, most of all on the nitrides, against 79 K for guessing their median. In 11 temperatures of decomposition, many only bounds and none on Cu or Ni, it was off by 264 K (51%; +264 K), or 135 K (26%; +84 K) with graphite, against 66 K. Those figures count as 650 °C the 2 that didn't grow below that, and the 7 that didn't decompose (1 with graphite)."], "members": [{"member": "η₂-CuAl(001)", "note": "With shared crowding, 498 K. As the precursor lands, a ligand already lets go of much of its hold on the metal, so its binding includes that, and its first barriers aren't those of the whole molecule. Whether a search finds such a form is partly chance, and can make similar precursors' binding differ by over 2 eV. The precursor's carbon has no sink in the model's main runs, so any that stays shuts the face, and limits the growth by assumption. A lack of deposition by the precursor alone, or a window's upper end, is therefore no sign that it's stable. In the other limit, if its carbon can also become graphite with no barrier, which may be too easy, the precursor alone first goes on depositing at 475 °C in rev-vdW-DF2. Only bare C atoms and chains become graphite, so any other fragments can jam the face, and delay that by over 100 K. Near or below the simulated amounts of CH3*, DFT's layers rebuild the face or react, so their saturation is unsure, and a real face may go on reacting.", "rev-vdW-DF2": 448.0, "r²SCAN+rVV10": 473.0, "optB88-vdW": 448.0, "RPBE": 448.0}, {"member": "θ-CuAl₂(001)", "note": "As the precursor lands, a ligand already lets go of much of its hold on the metal, so its binding includes that, and its first barriers aren't those of the whole molecule. Whether a search finds such a form is partly chance, and can make similar precursors' binding differ by over 2 eV. The precursor's carbon has no sink in the model's main runs, so any that stays shuts the face, and limits the growth by assumption. A lack of deposition by the precursor alone, or a window's upper end, is therefore no sign that it's stable. In the other limit, if its carbon can also become graphite with no barrier, which may be too easy, the precursor alone first goes on depositing at 325 °C in rev-vdW-DF2. Only bare C atoms and chains become graphite, so any other fragments can jam the face, and delay that by over 100 K. Near or below the simulated amounts of Cu* and CH3*, DFT's layers rebuild the face or react, so their saturation is unsure, and a real face may go on reacting.", "rev-vdW-DF2": 448.0, "r²SCAN+rVV10": 398.0, "optB88-vdW": 448.0, "RPBE": 523.0}, {"member": "θ-CuAl₂(101)", "note": "As the precursor lands, a ligand already lets go of much of its hold on the metal, so its binding includes that, and its first barriers aren't those of the whole molecule. Whether a search finds such a form is partly chance, and can make similar precursors' binding differ by over 2 eV. The precursor's carbon has no sink in the model's main runs, so any that stays shuts the face, and limits the growth by assumption. A lack of deposition by the precursor alone, or a window's upper end, is therefore no sign that it's stable. In the other limit, if its carbon can also become graphite with no barrier, which may be too easy, the precursor alone first goes on depositing at 350 °C in rev-vdW-DF2. Only bare C atoms and chains become graphite, so any other fragments can jam the face, and delay that by over 100 K. Near or below the simulated amounts of Cu*, DFT's layers rebuild the face or react, so their saturation is unsure, and a real face may go on reacting.", "rev-vdW-DF2": 448.0, "r²SCAN+rVV10": 448.0, "optB88-vdW": 473.0, "RPBE": 448.0}], "agreement": {"margin": 25.0, "all methods but RPBE": {"on_each_member's_sign": {"agree": 3, "disagree": 0}, "on_each_pair's_order": {"agree": 0, "disagree": 0, "too_close_to_tell": 3}}, "all methods": {"on_each_member's_sign": {"agree": 3, "disagree": 0}, "on_each_pair's_order": {"agree": 0, "disagree": 2, "too_close_to_tell": 1}}, "r²SCAN+rVV10 against rev-vdW-DF2": {"on_each_member's_sign": {"agree": 3, "disagree": 0}, "on_each_pair's_order": {"agree": 0, "disagree": 0, "too_close_to_tell": 3}, "mean_difference": -8.33, "mean_absolute_difference_as_percent_of_the_mean_size": 5.6, "mean_absolute_difference_in_changes_between_members_as_percent_of_their_mean_size": null}, "optB88-vdW against rev-vdW-DF2": {"on_each_member's_sign": {"agree": 3, "disagree": 0}, "on_each_pair's_order": {"agree": 0, "disagree": 0, "too_close_to_tell": 3}, "mean_difference": 8.33, "mean_absolute_difference_as_percent_of_the_mean_size": 1.9, "mean_absolute_difference_in_changes_between_members_as_percent_of_their_mean_size": null}, "RPBE against rev-vdW-DF2": {"on_each_member's_sign": {"agree": 3, "disagree": 0}, "on_each_pair's_order": {"agree": 0, "disagree": 0, "too_close_to_tell": 3}, "mean_difference": 25.0, "mean_absolute_difference_as_percent_of_the_mean_size": 5.6, "mean_absolute_difference_in_changes_between_members_as_percent_of_their_mean_size": null}}}, {"quantity": "the lowest temperature at which the precursor by itself goes on depositing if its carbon can also become graphite with no barrier, in K", "methods_and_checks": ["Our own mean-field simulations of thermal ALD on one face of the film, every 25 °C from 50 to 650 °C, with rate constants from plane-wave DFT: rev-vdW-DF2's structures and vibrations, and each functional's single points. Doses are 10 Pa of the precursor for 2 s and 100 Pa of each co-reactant for 10 s. optB88-vdW is close kin to rev-vdW-DF2, and RPBE has no dispersion, which can give a molecule a false barrier to landing. The model has only the film's own surface and buries free carbon only where a quantity says so, so it can miss the decomposition that ends a real window. It assumes that by-products never return, so that an uphill cycle can run, that a dose of Si or B limits itself, and that just one layer of a compound film can react in a cycle, and mixes freely. It also assumes that H and a co-reactant's own species don't crowd the precursor's, though in DFT's layers they do. Many windows rest on that, so a note gives rev-vdW-DF2's value with shared crowding where it differs. Each cycle has its own list of steps, whose choice can change a carbon-bearing precursor's growth hundreds of times, and decide whether there is any. A full layer can jam, since a step's products need their whole size in it, which can give a false lack of growth. Growth can be very sensitive to those sizes: making one residue 7% smaller cut one cycle's a hundredfold, and giving fragments that differ only in H their own sizes, in place of one, moved some onsets by over 200 K, in several functionals alike. Growth counts as the film's where it's near its composition, the precursor doesn't go on depositing with its residues, and no one foreign solid stays favoured, with over one atom a nm² of its foreign elements on the face, through all the doses (in unlimited growth, the precursor's) of the last cycle, or of most of the last ones where they swing. One usually is after some dose, so a real film may be impure. Growth doesn't count as self-limited where a longer dose of the precursor, or of a co-reactant with Al or Zn, was found to raise the deposit steeply, to several layers. All four functionals put every checked deposition from a halide, a carbonyl or RuO4 too far uphill, by about half of its enthalpy's mean size, so a lack of growth, or etching, may be false even where they agree. This model missed our pass mark against published processes (70% of each outcome right, and temperatures within 50 K, better than guessing their median and 75% in order). So did an earlier version, whose cases guided its changes. It ran at its own doses, on flat faces, and is fitted to no case, but wasn't built blind to any. Growth counted, self-limited or not, at any temperature that the paper tried, unless one foreign solid stayed favoured. The figures are rev-vdW-DF2's. Its new cases are too few for a pass. Of 6 processes that grew the metal, it grew it in 3, but all of those are just old cases with one more dose. In 6 that grew an oxide or a nitride, it grew no metal, but nothing else either. For 7 precursors, its temperatures of decomposition were a mean 219 K from the published ones (42% of the absolute temperature; +162 K with its sign), or 120 K (23%; +40 K) if their carbon can become graphite, against 85 K for guessing their median. Many of the published ones are only upper bounds, and one is disputed. On the old cases, which are no test of the changes, it grew the metal in 19 of the 24 that did (RPBE in 4, and rev-vdW-DF2 in 2 if every adsorbate crowds every other), and wrongly in 3 of the 11 that didn't. It was off by 78 K (16%; +58 K) in 18 lowest reported temperatures of growth, against 47 K for guessing, and by 267 K (50%; +255 K) in 8 of decomposition, or 126 K (24%; +37 K) with graphite, against 86 K. Temperatures outside 50 to 650 °C count as those ends, and without graphite 9 of the 15 precursors didn't decompose below 650 °C. Most of the processes that grew the metal burn the ligands of Ru, Rh or Ir, and none confirms the model's growth from a chloride, or of a silicide or an aluminide. The model also missed our pass mark on published processes for Co, Cu, Ni, Pt, W and four nitrides, with no silicide or aluminide among them. They were listed beforehand, but the model was then changed after runs on closely related cycles, and a few weren't calculated. In rev-vdW-DF2 it grew the metal in 13 of 15 that did (7 if every adsorbate crowds every other, and 4 in RPBE), though two of those were only a Cu precursor's own decomposition. The count stayed at 13 until more of nitrogen's steps were added, which made it 14, but that came after these results had been seen, so the gain is no test. It grew the metal in just 2 of 12 more that had been set aside as poorer tests. It grew a conducting nitride in 2 of 10 that did, and only from 450 °C. Of 28 that gave an oxide, another nitride or nothing, it wrongly grew the conductor in 11 (4 with that crowding), and nothing in 14. With O₂ or O₃ as the only co-reactant, all 12 processes of Co, Cu, Ni and W really gave oxides, but it gave the metal in 7. It was off by a mean 122 K (23% of the absolute temperature; +89 K with its sign) in 11 lowest reported temperatures of growth, most of all on the nitrides, against 79 K for guessing their median. In 11 temperatures of decomposition, many only bounds and none on Cu or Ni, it was off by 264 K (51%; +264 K), or 135 K (26%; +84 K) with graphite, against 66 K. Those figures count as 650 °C the 2 that didn't grow below that, and the 7 that didn't decompose (1 with graphite)."], "members": [{"member": "η₂-CuAl(001)", "note": "With shared crowding, 773 K. As the precursor lands, a ligand already lets go of much of its hold on the metal, so its binding includes that, and its first barriers aren't those of the whole molecule. Whether a search finds such a form is partly chance, and can make similar precursors' binding differ by over 2 eV. The precursor's carbon has no sink in the model's main runs, so any that stays shuts the face, and limits the growth by assumption. A lack of deposition by the precursor alone, or a window's upper end, is therefore no sign that it's stable. In the other limit, if its carbon can also become graphite with no barrier, which may be too easy, the precursor alone first goes on depositing at 475 °C in rev-vdW-DF2. Only bare C atoms and chains become graphite, so any other fragments can jam the face, and delay that by over 100 K. Near or below the simulated amounts of CH3*, DFT's layers rebuild the face or react, so their saturation is unsure, and a real face may go on reacting.", "rev-vdW-DF2": 748.0, "r²SCAN+rVV10": 773.0, "optB88-vdW": 748.0, "RPBE": 798.0}, {"member": "θ-CuAl₂(001)", "note": "With shared crowding, 573 K. As the precursor lands, a ligand already lets go of much of its hold on the metal, so its binding includes that, and its first barriers aren't those of the whole molecule. Whether a search finds such a form is partly chance, and can make similar precursors' binding differ by over 2 eV. The precursor's carbon has no sink in the model's main runs, so any that stays shuts the face, and limits the growth by assumption. A lack of deposition by the precursor alone, or a window's upper end, is therefore no sign that it's stable. In the other limit, if its carbon can also become graphite with no barrier, which may be too easy, the precursor alone first goes on depositing at 325 °C in rev-vdW-DF2. Only bare C atoms and chains become graphite, so any other fragments can jam the face, and delay that by over 100 K. Near or below the simulated amounts of Cu* and CH3*, DFT's layers rebuild the face or react, so their saturation is unsure, and a real face may go on reacting.", "rev-vdW-DF2": 598.0, "r²SCAN+rVV10": 623.0, "optB88-vdW": 598.0, "RPBE": 673.0}, {"member": "θ-CuAl₂(101)", "note": "With shared crowding, 648 K. As the precursor lands, a ligand already lets go of much of its hold on the metal, so its binding includes that, and its first barriers aren't those of the whole molecule. Whether a search finds such a form is partly chance, and can make similar precursors' binding differ by over 2 eV. The precursor's carbon has no sink in the model's main runs, so any that stays shuts the face, and limits the growth by assumption. A lack of deposition by the precursor alone, or a window's upper end, is therefore no sign that it's stable. In the other limit, if its carbon can also become graphite with no barrier, which may be too easy, the precursor alone first goes on depositing at 350 °C in rev-vdW-DF2. Only bare C atoms and chains become graphite, so any other fragments can jam the face, and delay that by over 100 K. Near or below the simulated amounts of Cu*, DFT's layers rebuild the face or react, so their saturation is unsure, and a real face may go on reacting.", "rev-vdW-DF2": 623.0, "r²SCAN+rVV10": 673.0, "optB88-vdW": 598.0, "RPBE": 648.0}], "agreement": {"margin": 25.0, "all methods but RPBE": {"on_each_member's_sign": {"agree": 3, "disagree": 0}, "on_each_pair's_order": {"agree": 2, "disagree": 0, "too_close_to_tell": 1}}, "all methods": {"on_each_member's_sign": {"agree": 3, "disagree": 0}, "on_each_pair's_order": {"agree": 2, "disagree": 0, "too_close_to_tell": 1}}, "r²SCAN+rVV10 against rev-vdW-DF2": {"on_each_member's_sign": {"agree": 3, "disagree": 0}, "on_each_pair's_order": {"agree": 2, "disagree": 0, "too_close_to_tell": 1}, "mean_difference": 33.3, "mean_absolute_difference_as_percent_of_the_mean_size": 5.1, "mean_absolute_difference_in_changes_between_members_as_percent_of_their_mean_size": 16.7}, "optB88-vdW against rev-vdW-DF2": {"on_each_member's_sign": {"agree": 3, "disagree": 0}, "on_each_pair's_order": {"agree": 2, "disagree": 0, "too_close_to_tell": 1}, "mean_difference": -8.33, "mean_absolute_difference_as_percent_of_the_mean_size": 1.3, "mean_absolute_difference_in_changes_between_members_as_percent_of_their_mean_size": 16.7}, "RPBE against rev-vdW-DF2": {"on_each_member's_sign": {"agree": 3, "disagree": 0}, "on_each_pair's_order": {"agree": 2, "disagree": 0, "too_close_to_tell": 1}, "mean_difference": 50.0, "mean_absolute_difference_as_percent_of_the_mean_size": 7.6, "mean_absolute_difference_in_changes_between_members_as_percent_of_their_mean_size": 33.3}}}, {"quantity": "the width of the film's window of self-limited growth up to 400 °C, in K (25 for each temperature in it)", "methods_and_checks": ["Our own mean-field simulations of thermal ALD on one face of the film, every 25 °C from 50 to 650 °C, with rate constants from plane-wave DFT: rev-vdW-DF2's structures and vibrations, and each functional's single points. Doses are 10 Pa of the precursor for 2 s and 100 Pa of each co-reactant for 10 s. optB88-vdW is close kin to rev-vdW-DF2, and RPBE has no dispersion, which can give a molecule a false barrier to landing. The model has only the film's own surface and buries free carbon only where a quantity says so, so it can miss the decomposition that ends a real window. It assumes that by-products never return, so that an uphill cycle can run, that a dose of Si or B limits itself, and that just one layer of a compound film can react in a cycle, and mixes freely. It also assumes that H and a co-reactant's own species don't crowd the precursor's, though in DFT's layers they do. Many windows rest on that, so a note gives rev-vdW-DF2's value with shared crowding where it differs. Each cycle has its own list of steps, whose choice can change a carbon-bearing precursor's growth hundreds of times, and decide whether there is any. A full layer can jam, since a step's products need their whole size in it, which can give a false lack of growth. Growth can be very sensitive to those sizes: making one residue 7% smaller cut one cycle's a hundredfold, and giving fragments that differ only in H their own sizes, in place of one, moved some onsets by over 200 K, in several functionals alike. Growth counts as the film's where it's near its composition, the precursor doesn't go on depositing with its residues, and no one foreign solid stays favoured, with over one atom a nm² of its foreign elements on the face, through all the doses (in unlimited growth, the precursor's) of the last cycle, or of most of the last ones where they swing. One usually is after some dose, so a real film may be impure. Growth doesn't count as self-limited where a longer dose of the precursor, or of a co-reactant with Al or Zn, was found to raise the deposit steeply, to several layers. All four functionals put every checked deposition from a halide, a carbonyl or RuO4 too far uphill, by about half of its enthalpy's mean size, so a lack of growth, or etching, may be false even where they agree. This model missed our pass mark against published processes (70% of each outcome right, and temperatures within 50 K, better than guessing their median and 75% in order). So did an earlier version, whose cases guided its changes. It ran at its own doses, on flat faces, and is fitted to no case, but wasn't built blind to any. Growth counted, self-limited or not, at any temperature that the paper tried, unless one foreign solid stayed favoured. The figures are rev-vdW-DF2's. Its new cases are too few for a pass. Of 6 processes that grew the metal, it grew it in 3, but all of those are just old cases with one more dose. In 6 that grew an oxide or a nitride, it grew no metal, but nothing else either. For 7 precursors, its temperatures of decomposition were a mean 219 K from the published ones (42% of the absolute temperature; +162 K with its sign), or 120 K (23%; +40 K) if their carbon can become graphite, against 85 K for guessing their median. Many of the published ones are only upper bounds, and one is disputed. On the old cases, which are no test of the changes, it grew the metal in 19 of the 24 that did (RPBE in 4, and rev-vdW-DF2 in 2 if every adsorbate crowds every other), and wrongly in 3 of the 11 that didn't. It was off by 78 K (16%; +58 K) in 18 lowest reported temperatures of growth, against 47 K for guessing, and by 267 K (50%; +255 K) in 8 of decomposition, or 126 K (24%; +37 K) with graphite, against 86 K. Temperatures outside 50 to 650 °C count as those ends, and without graphite 9 of the 15 precursors didn't decompose below 650 °C. Most of the processes that grew the metal burn the ligands of Ru, Rh or Ir, and none confirms the model's growth from a chloride, or of a silicide or an aluminide. The model also missed our pass mark on published processes for Co, Cu, Ni, Pt, W and four nitrides, with no silicide or aluminide among them. They were listed beforehand, but the model was then changed after runs on closely related cycles, and a few weren't calculated. In rev-vdW-DF2 it grew the metal in 13 of 15 that did (7 if every adsorbate crowds every other, and 4 in RPBE), though two of those were only a Cu precursor's own decomposition. The count stayed at 13 until more of nitrogen's steps were added, which made it 14, but that came after these results had been seen, so the gain is no test. It grew the metal in just 2 of 12 more that had been set aside as poorer tests. It grew a conducting nitride in 2 of 10 that did, and only from 450 °C. Of 28 that gave an oxide, another nitride or nothing, it wrongly grew the conductor in 11 (4 with that crowding), and nothing in 14. With O₂ or O₃ as the only co-reactant, all 12 processes of Co, Cu, Ni and W really gave oxides, but it gave the metal in 7. It was off by a mean 122 K (23% of the absolute temperature; +89 K with its sign) in 11 lowest reported temperatures of growth, most of all on the nitrides, against 79 K for guessing their median. In 11 temperatures of decomposition, many only bounds and none on Cu or Ni, it was off by 264 K (51%; +264 K), or 135 K (26%; +84 K) with graphite, against 66 K. Those figures count as 650 °C the 2 that didn't grow below that, and the 7 that didn't decompose (1 with graphite)."], "members": [{"member": "η₂-CuAl(001)", "note": "As the precursor lands, a ligand already lets go of much of its hold on the metal, so its binding includes that, and its first barriers aren't those of the whole molecule. Whether a search finds such a form is partly chance, and can make similar precursors' binding differ by over 2 eV. The precursor's carbon has no sink in the model's main runs, so any that stays shuts the face, and limits the growth by assumption. A lack of deposition by the precursor alone, or a window's upper end, is therefore no sign that it's stable. In the other limit, if its carbon can also become graphite with no barrier, which may be too easy, the precursor alone first goes on depositing at 475 °C in rev-vdW-DF2. Only bare C atoms and chains become graphite, so any other fragments can jam the face, and delay that by over 100 K. At 325 to 350 °C in RPBE the cycles don't settle, but swing, and their mean is given. Such swings need the model's uniform layer, and may not be real. In rev-vdW-DF2 at 300 to 400 °C a dose converts or removes nearly all of the main solid in the one layer within reach, so with a deeper reach it might go on. Near or below the simulated amounts of CH3* and Cl*, DFT's layers rebuild the face or react, so their saturation is unsure, and a real face may go on reacting.", "rev-vdW-DF2": 0.0, "r²SCAN+rVV10": 0.0, "optB88-vdW": 0.0, "RPBE": 0.0}, {"member": "θ-CuAl₂(001)", "note": "As the precursor lands, a ligand already lets go of much of its hold on the metal, so its binding includes that, and its first barriers aren't those of the whole molecule. Whether a search finds such a form is partly chance, and can make similar precursors' binding differ by over 2 eV. The precursor's carbon has no sink in the model's main runs, so any that stays shuts the face, and limits the growth by assumption. A lack of deposition by the precursor alone, or a window's upper end, is therefore no sign that it's stable. In the other limit, if its carbon can also become graphite with no barrier, which may be too easy, the precursor alone first goes on depositing at 325 °C in rev-vdW-DF2. Only bare C atoms and chains become graphite, so any other fragments can jam the face, and delay that by over 100 K. Growth counts as self-limited at 600 to 650 °C in optB88-vdW, but may not be saturated, since at up to 100 K less the deposit rises steeply with a longer dose. At 350 °C in rev-vdW-DF2; 400 °C in optB88-vdW the cycles don't settle, but swing, and their mean is given. Such swings need the model's uniform layer, and may not be real. In rev-vdW-DF2 at 350 to 400 °C a dose converts or removes nearly all of the main solid in the one layer within reach, so with a deeper reach it might go on. Near or below the simulated amounts of Cu* and CH3*, DFT's layers rebuild the face or react, so their saturation is unsure, and a real face may go on reacting.", "rev-vdW-DF2": 0.0, "r²SCAN+rVV10": 0.0, "optB88-vdW": 0.0, "RPBE": 0.0}, {"member": "θ-CuAl₂(101)", "note": "As the precursor lands, a ligand already lets go of much of its hold on the metal, so its binding includes that, and its first barriers aren't those of the whole molecule. Whether a search finds such a form is partly chance, and can make similar precursors' binding differ by over 2 eV. The precursor's carbon has no sink in the model's main runs, so any that stays shuts the face, and limits the growth by assumption. A lack of deposition by the precursor alone, or a window's upper end, is therefore no sign that it's stable. In the other limit, if its carbon can also become graphite with no barrier, which may be too easy, the precursor alone first goes on depositing at 350 °C in rev-vdW-DF2. Only bare C atoms and chains become graphite, so any other fragments can jam the face, and delay that by over 100 K. Growth counts as self-limited at 400 to 650 °C in rev-vdW-DF2, though it's unlimited at a lower temperature. Only thresholds tell the two apart, so it may still rise in step with the dose. At 50 °C in rev-vdW-DF2; 375 °C in r²SCAN+rVV10; 350 °C in optB88-vdW; 125 and 275 °C in RPBE the cycles don't settle, but swing, and their mean is given. Such swings need the model's uniform layer, and may not be real. In rev-vdW-DF2 at 200 and 275 to 400 °C a dose converts or removes nearly all of the main solid in the one layer within reach, so with a deeper reach it might go on. Near or below the simulated amounts of Cu* and Cl*, DFT's layers rebuild the face or react, so their saturation is unsure, and a real face may go on reacting.", "rev-vdW-DF2": 0.0, "r²SCAN+rVV10": 0.0, "optB88-vdW": 0.0, "RPBE": 0.0}], "agreement": {"margin": 25.0, "all methods but RPBE": {"on_each_member's_sign": {"agree": 0, "disagree": 0, "too_close_to_tell": 3}, "on_each_pair's_order": {"agree": 0, "disagree": 0, "too_close_to_tell": 3}}, "all methods": {"on_each_member's_sign": {"agree": 0, "disagree": 0, "too_close_to_tell": 3}, "on_each_pair's_order": {"agree": 0, "disagree": 0, "too_close_to_tell": 3}}, "r²SCAN+rVV10 against rev-vdW-DF2": {"on_each_member's_sign": {"agree": 0, "disagree": 0, "too_close_to_tell": 3}, "on_each_pair's_order": {"agree": 0, "disagree": 0, "too_close_to_tell": 3}, "mean_difference": 0.0, "mean_absolute_difference_as_percent_of_the_mean_size": null, "mean_absolute_difference_in_changes_between_members_as_percent_of_their_mean_size": null}, "optB88-vdW against rev-vdW-DF2": {"on_each_member's_sign": {"agree": 0, "disagree": 0, "too_close_to_tell": 3}, "on_each_pair's_order": {"agree": 0, "disagree": 0, "too_close_to_tell": 3}, "mean_difference": 0.0, "mean_absolute_difference_as_percent_of_the_mean_size": null, "mean_absolute_difference_in_changes_between_members_as_percent_of_their_mean_size": null}, "RPBE against rev-vdW-DF2": {"on_each_member's_sign": {"agree": 0, "disagree": 0, "too_close_to_tell": 3}, "on_each_pair's_order": {"agree": 0, "disagree": 0, "too_close_to_tell": 3}, "mean_difference": 0.0, "mean_absolute_difference_as_percent_of_the_mean_size": null, "mean_absolute_difference_in_changes_between_members_as_percent_of_their_mean_size": null}}}]}